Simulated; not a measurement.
{"formula": "BaCuCmTe3", "space_group": "Cmcm", "property": "orbital make-up of the electronic states", "method": {"name": "r²SCAN+rVV10, with Löwdin's projections of the states", "program": "our DFT code", "known_error": "In our tests on 61 crystals, our DFT code and VASP agreed within 0.05 eV on a centre and 1 point on a share nine times in ten, but another choice of orbitals often changes a share by 10 to 60% of itself, and typically moves a centre by 0.1 eV, or by 0.3 for an early metal's d and 0.7 for a metal's p."}, "notes": ["Our DFT code projects the states on free atoms' orbitals, made orthogonal by Löwdin's method, and our own script averages over energy, so counts and shares are approximate.", "A shell's centre is the mean energy of the middle 80% of its filled states, over all its element's atoms, and its marks are the means around their 10% and 90% points. Its count includes its share of the bonds, so a formally empty shell has one too.", "Energies are from the valence-band top, and states are counted down to −12 eV, or −17 for Ba 5p, Cm 6d, Te 5s and Te 5p. A shell may have gaps between its marks, so its centre is a mean and needn't be a level. Weight in a distant band can pull a mark far out, and the centre too.", "In reality the 5f states of Cm are much changed by spin–orbit coupling and by correlation, which are left out, so their figures are only a rough guide.", "The shares of the highest filled and the lowest empty state are means over any states that are degenerate with them. Those within 0.3 eV can differ, since a flatter band nearby can outweigh that state.", "The rest of the states lies in shells that aren't named, such as most elements' outer s, or in no orbital, as between the atoms. Most metals' empty p shells aren't projected on, so their neighbours' counts and shares take in part of that weight.", "The empty d shell of Ba is projected on for the shares, and not for the counts.", "The d shells of Ba and Cm are wide enough to take in part of the neighbours' states, so their weight in the filled states can be too high.", "These states are calculated without spin–orbit coupling, which would split Ba 5p and Te 5p.", "The remaining notes are on the crystal's structure and ground state.", "Nearly all the compounds of Cm from which the hull is built are copies of like elements' compounds, so a missing competing phase is likelier than usual.", "Without spin–orbit coupling, a narrow gap in r²SCAN+rVV10 of a compound of Sb, Te, Hg or Tl can be too wide as well as too narrow.", "With spin–orbit coupling a gap in r²SCAN+rVV10 is usually too narrow, so it needn't be nearer the real one than the gap without.", "r²SCAN+rVV10 can choose the wrong magnetic order, or give one to a crystal that really has none."], "values": {"filled_shells": {"Ba 5p": {"electrons_per_atom": 6.0, "centre_eV": -13.63, "lower_mark_eV": -13.8, "upper_mark_eV": -13.0}, "Cu 3d": {"electrons_per_atom": 9.8, "centre_eV": -2.11, "lower_mark_eV": -3.1, "upper_mark_eV": -1.0}, "Cm 6d": {"electrons_per_atom": 2.1, "centre_eV": null, "lower_mark_eV": null, "upper_mark_eV": -1.2}, "Cm 5f": {"electrons_per_atom": 7.2, "centre_eV": -3.51, "lower_mark_eV": -3.7, "upper_mark_eV": -3.0}, "Te 5s": {"electrons_per_atom": 1.7, "centre_eV": -10.86, "lower_mark_eV": -11.5, "upper_mark_eV": -9.4}, "Te 5p": {"electrons_per_atom": 4.8, "centre_eV": -2.49, "lower_mark_eV": -4.1, "upper_mark_eV": -0.9}}, "shares_within_0.3_eV_of_the_valence_band_top_percent": {"Te 5p": 66, "Cu 3d": 21, "Cm 5f": 6, "Cm 6d": 3, "Ba 5d": 2, "the rest": 2}, "shares_within_0.3_eV_of_the_conduction_band_bottom_percent": {"Cm 6d": 51, "Ba 5d": 29, "Te 5p": 7, "Cm 5f": 3, "Cu 3d": 3, "the rest": 7}, "shares_of_the_highest_filled_state_percent": {"Te 5p": 72, "Cu 3d": 19, "Cm 5f": 7, "Ba 5d": 1, "the rest": 1}, "shares_of_the_lowest_empty_state_percent": {"Cm 6d": 53, "Ba 5d": 30, "Te 5p": 5, "Cu 3d": 5, "the rest": 7}}, "structure": {"cell": {"a": 4.446, "b": 14.802, "c": 11.515}, "sites": [["Ba", "4c", 0, 0.2516, 0.25], ["Cu", "4c", 0, 0.5335, 0.25], ["Cm", "4a", 0, 0, 0], ["Te", "4c", 0, 0.9305, 0.25], ["Te", "8f", 0, 0.361, 0.5649]], "relaxed_in": "r²SCAN+rVV10", "starting_structure": "a guess, made by putting other elements into another crystal's structure, with its cell estimated from like compounds, by learned potentials and a fit to DFT's volumes"}, "ground_state": {"method": "r²SCAN+rVV10", "program": "our DFT code", "energy_above_hull_meV_per_atom": 0, "magnetic_order": "antiferromagnetic"}, "notes_on_the_results": {"notes": ["Part of Cm 6d lies far down, among the s bands, which pull its lower mark down to −10.8 eV, and can pull its centre too, which comes out at −3.52 eV, so neither is given as a value.", "The highest energy at which Ba 5p holds most of the states is −13.42 eV, and the next band begins 1.55 eV above that."]}, "run_times": {"this_property": ["Our DFT code, r²SCAN+rVV10 single point with density of states, 2 runs (12 atoms, 147 k-points, 845-point k-mesh for the density of states, spin-polarised): 2.0 to 2.1 min each on 16 vCPUs (AMD EPYC).", "Of these, the runs added for the analysis of the shells (methods run: r²SCAN+rVV10) used 31 vCPU-minutes.", "Of these, the runs added for the analysis of the band edges (methods run: r²SCAN+rVV10) used 34 vCPU-minutes.", "A calculation may also rest on runs that weren't added for it."]}}